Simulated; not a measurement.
{"formula": "Lu5Tc2O12", "space_group": "C2/m", "property": "Bader charges", "method": {"name": "r²SCAN, with Bader's analysis of the density", "program": "our DFT code", "known_error": "In our tests on over 100 crystals, our DFT code's and VASP's mean charges of an element differed by 0.01 e in the median, and by about 0.3 e at most, in perchlorates, where our DFT code's match a calculation with all the electrons."}, "notes": ["Sites are numbered by element in the order of the structure's list, and are given only where an element's atoms differ by 0.05 e or more.", "A range is over the atoms of one site, which the magnetic order or its distortion makes unlike.", "A Bader charge is not an oxidation state: in a salt it's usually smaller, and in an alloy it also counts how the atoms share the space.", "Our own script averages the atoms' charges, and gives any maximum of the density on a bond between two like atoms of a non-metal or metalloid to those atoms.", "The remaining notes are on the crystal's structure and ground state.", "r²SCAN can choose the wrong magnetic order, or give one to a crystal that really has none."], "caution": "The crystal's structure or ground state is in some doubt; see the notes after the results.", "values": {"mean_charges_e": {"Lu": 2.22, "Tc": 2.12, "O": -1.28}, "charges_of_unlike_sites_e": {"Tc": {"from": 2.06, "to": 2.19}, "O1": -1.1, "O2": -1.23, "O3": -1.43, "O4": {"from": -1.28, "to": -1.21}}, "mean_basin_volumes_Å3": {"Lu": 11.9, "Tc": 9.6, "O": 13.1}}, "structure": {"cell": {"a": 12.114, "b": 5.598, "c": 7.311, "beta": 107.83}, "sites": [["Lu", "2a", 0, 0, 0], ["Lu", "4i", 0.3026, 0, 0.1403], ["Lu", "4i", 0.314, 0, 0.6766], ["Tc", "4h", 0, 0.2195, 0.5], ["O", "4i", 0.0025, 0, 0.2954], ["O", "4i", 0.4992, 0, 0.3176], ["O", "8j", 0.1529, 0.252, 0.072], ["O", "8j", 0.1668, 0.2539, 0.5867]], "relaxed_in": "r²SCAN", "starting_structure": "a guess, made by putting other elements into another crystal's structure, and relaxing or resizing it with learned potentials"}, "ground_state": {"method": "r²SCAN", "program": "our DFT code", "energy_above_hull_meV_per_atom": 0, "magnetic_order": "ferrimagnetic"}, "notes_on_the_results": {"notes": ["The remaining notes are on the crystal's structure and ground state.", "In its magnetic order, a distortion shifts atoms by up to 0.04 Å, which is averaged out in the structure that is given.", "Without a U, the gap in r²SCAN of a compound with moments on an open d shell can be several times too narrow."]}, "run_times": {"this_property": ["Our DFT code, r²SCAN single point with Bader charges (19 atoms, 200 k-points, spin-polarised): 72 s on 16 vCPUs (Intel Xeon)."]}}